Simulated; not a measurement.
{"subject": "a clean grain boundary", "material": "RhAl (CsCl type)", "boundary": "Σ59 (7-13)[11-2] symmetric tilt boundary", "method": "Plane-wave PAW DFT in our DFT code, at 0 K, without vibrations or spin–orbit coupling. The cell is a periodic bicrystal of 124 atoms, with two equivalent boundaries about 13 Å apart. r²SCAN relaxed its atoms (to 0.01 eV/Å, from a shaken start in place of the program's test for saddles) and its third vector, with the other two held at r²SCAN's bulk lattice. The boundary's energy is the bicrystal's excess over the perfect crystal, on the same k-points in the plane. The work of separation is the energy to part one boundary into two faces in the same repeat, so it has no plastic work and no larger reconstruction. The faces are as the cut leaves them, and may keep part of the boundary. r²SCAN relaxed the faces on a coarser mesh, and their energy is on the bicrystal's. The values in PBEsol and RPBE are single points on r²SCAN's structures, scaled evenly to each method's own bulk volume. The bicrystal's mesh has 48 k-points, a Gaussian smearing of 0.15 eV is extrapolated to none, and the smooth cutoff's middle is 450 eV in r²SCAN, 450 eV in PBEsol and 450 eV in RPBE. The search for lower electronic states was on for these energies.", "search": "Potentials only proposed the structures. 480 trials, many with annealing, varied the grains' slide and the boundary's number of atoms, in repeats of up to 2 coincidence cells, at the crystal's own composition. Most ran on the learned potential NEP89, and the learned potential PET-MAD ranked the best. The first two searches, which were independent, ended on the same energy. r²SCAN relaxed 4 candidates, and this is the lowest that ended soundly, or the simplest within 0.003 J/m² plus 0.7% of it. The cut is the weakest that the potential found among 115 flat and wavy ones, with the two weakest compared in r²SCAN.", "lab_check": "Our energies of conducting compounds' boundaries have no lab check, as we found no usable measurement.", "our_tests": "These are of samples from all our crystals. Of 62 boundaries searched again, about three times as long and from other seeds, 4 fell by 3 to 5% in energy and no other by over 1%. In 30, grains 1.7 times as thick changed the energy by 1.3% on average (at most 6.5%), and the excess volume by 0.03 Å (10% of its mean). Relaxing 13 again, with no symmetry and the program's own tolerances and test for saddles, left 12 within 0.5%, while one grain of the other transformed. On six, VASP's r²SCAN was within 3% of our DFT code's in the work of separation, and in the energy within 4%, or 0.003 J/m² for a twin of 0.02.", "doubts": ["Its work of separation is an upper bound, as a larger repeat or a further search may find a weaker cut."], "geometry": {"relation": "The upper grain is the lower one turned by 180° about the boundary's normal.", "disorientation_deg": 46.0, "lower_grain's_directions": {"x": "[11-2]", "y": "[-1 17 8]"}, "r²SCAN_lattice_constants_A": [2.979, 2.979, 2.979], "in_series": ["symmetric tilt about [11-2], at 85.1° (the tilt angle, which is 0° on (1-10))"]}, "boundary_energy_J_m2": {"r²SCAN": 1.704, "PBEsol": 1.668, "RPBE": 1.451}, "work_of_separation_J_m2": {"r²SCAN": 3.13, "PBEsol": 3.36, "RPBE": 2.56}, "agreement": "The methods agree on the sign of the boundary's energy, and span 15% of r²SCAN's value. The methods agree on the sign of the work of separation, and span 26% of r²SCAN's value.", "r²SCAN_form": {"about": "A bond joins unlike atoms within 3.22 Å, so any between like atoms go uncounted. An atom is disturbed if its nearest shells, of twelve or more atoms, lie, as a root mean square, over a tenth of the shortest bond from their places in either grain. A hole's radius is the distance from its middle to the nearest nucleus. Counts are for one boundary.", "excess_volume_A3_per_A2": 0.49, "repeat_in_coincidence_cells": 1, "repeat's_area_A2": 68.1, "the_boundary's_plane_is": "no mirror or glide plane", "disturbed_atoms_per_nm2": 39.6, "net_bonds_missing_per_nm2": 14.7, "bonds_cut_in_separation_per_nm2": 26.4, "shortest_distances_A": {"bicrystal": {"Al–Al": 2.58, "Al–Rh": 2.4, "Rh–Rh": 2.49}, "bulk": {"Al–Al": 2.98, "Al–Rh": 2.58, "Rh–Rh": 2.98}}, "roomiest_hole's_radius_A": {"bicrystal": 2.24, "bulk": 1.67}}, "r²SCAN_sites": {"about": "The 12 most disturbed of the boundary's unlike sites, and then the bulk's.", "columns": ["element", "height_over_the_boundary_A", "in_each_repeat", "bonds", "shortest_bond_A", "mean_bond_A", "voronoi_volume_A3", "bader_charge_e"], "rows": [["Rh", -0.3, 1, 6, 2.44, 2.49, 13.8, -2.45], ["Al", -0.28, 1, 6, 2.4, 2.45, 12.6, 1.96], ["Al", -0.31, 1, 7, 2.58, 2.63, 15.1, 1.88], ["Al", -0.34, 1, 9, 2.57, 2.8, 16.2, 1.77], ["Al", 1.0, 1, 6, 2.47, 2.6, 14.8, 1.84], ["Rh", -0.34, 1, 8, 2.47, 2.66, 15.0, -2.14], ["Rh", 0.93, 1, 6, 2.43, 2.55, 13.8, -2.02], ["Rh", -0.85, 1, 8, 2.5, 2.67, 15.3, -1.88], ["Al", -0.72, 1, 8, 2.54, 2.79, 16.7, 1.8], ["Rh", 1.11, 1, 7, 2.46, 2.62, 14.7, -1.89], ["Al", 1.15, 1, 7, 2.5, 2.65, 15.3, 1.88], ["Rh", -1.56, 1, 6, 2.41, 2.58, 13.8, -1.65], ["Rh", "bulk", null, 8, 2.58, 2.58, 13.2, -2.15], ["Al", "bulk", null, 8, 2.58, 2.58, 13.2, 2.15]]}, "r²SCAN_other_forms": [{"repeat_in_coincidence_cells": 1, "boundary_energy_J_m2": 1.753, "excess_volume_A3_per_A2": 0.5}, {"repeat_in_coincidence_cells": 2, "boundary_energy_J_m2": 1.759, "excess_volume_A3_per_A2": 0.51}], "r²SCAN_structure": {"about": "The relaxed bicrystal, in Cartesian Å. One boundary lies at z = 12.51, and the other at about 0.", "cell": [[7.296, 0.0, 0.0], [1.216, 9.34, 0.0], [0.0, 0.0, 25.016]], "atoms": ["Rh 4.74 3.67 0.93", "Al 0.95 6.99 1.00", "Rh 3.50 1.00 1.11", "Al 7.17 4.42 1.15", "Rh 3.44 7.64 1.45", "Al 5.95 1.54 1.62", "Rh 2.29 4.96 1.83", "Al 6.00 8.29 2.09", "Rh 1.12 2.29 2.26", "Al 4.77 5.65 2.36", "Rh 8.38 8.91 2.65", "Al 3.50 2.89 2.86", "Rh 7.17 6.20 3.08", "Al 2.30 0.22 3.16", "Rh 5.98 3.53 3.46", "Al 2.33 6.83 3.59", "Rh 4.75 0.84 3.83", "Al 1.12 4.14 3.96", "Rh 4.77 7.48 4.19", "Al 7.21 1.49 4.34", "Rh 3.56 4.80 4.59", "Al 7.23 8.12 4.76", "Rh 2.35 2.10 4.99", "Al 5.99 5.41 5.17", "Rh 2.36 8.75 5.35", "Al 4.79 2.74 5.55", "Rh 1.14 6.06 5.75", "Al 3.57 0.04 5.94", "Rh 7.23 3.36 6.14", "Al 3.57 6.69 6.32", "Rh 6.01 0.67 6.53", "Al 2.37 4.01 6.70", "Rh 6.01 7.33 6.89", "Al 1.14 1.29 7.13", "Rh 4.81 4.63 7.28", "Al 1.15 7.94 7.52", "Rh 3.59 1.94 7.69", "Al 7.25 5.28 7.90", "Rh 3.59 8.60 8.06", "Al 6.04 2.58 8.27", "Rh 2.38 5.89 8.41", "Al 6.04 9.21 8.69", "Rh 1.18 3.21 8.83", "Al 4.85 6.53 9.00", "Rh 7.25 0.49 9.27", "Al 3.60 3.81 9.46", "Rh 7.25 7.15 9.64", "Al 2.37 1.15 9.87", "Rh 6.07 4.46 10.01", "Al 2.43 7.83 10.24", "Rh 4.89 1.79 10.39", "Al 1.16 5.09 10.63", "Rh 4.86 8.40 10.75", "Al 7.31 2.40 10.90", "Rh 3.66 5.74 10.94", "Rh 2.38 3.15 11.66", "Al 7.19 9.05 11.79", "Rh 1.15 0.41 12.17", "Al 6.07 6.34 12.17", "Al 4.93 3.70 12.20", "Rh 1.27 6.95 12.21", "Al 3.54 1.02 12.23", "Rh 3.77 5.67 13.43", "Al 7.56 2.36 13.51", "Rh 5.01 8.34 13.61", "Al 1.35 4.92 13.66", "Rh 5.07 1.70 13.96", "Al 2.56 7.80 14.13", "Rh 6.22 4.38 14.34", "Al 2.52 1.05 14.60", "Rh 7.39 7.05 14.77", "Al 3.74 3.69 14.87", "Rh 0.13 0.43 15.15", "Al 5.01 6.45 15.37", "Rh 1.34 3.14 15.59", "Al 6.21 9.12 15.66", "Rh 2.53 5.81 15.97", "Al 6.18 2.51 16.10", "Rh 3.76 8.50 16.33", "Al 7.39 5.20 16.47", "Rh 3.74 1.86 16.70", "Al 1.30 7.85 16.85", "Rh 4.95 4.54 17.09", "Al 1.28 1.22 17.26", "Rh 6.16 7.25 17.50", "Al 2.52 3.93 17.68", "Rh 6.15 0.59 17.86", "Al 3.72 6.60 18.06", "Rh 7.38 3.28 18.26", "Al 4.94 9.30 18.44", "Rh 1.28 5.98 18.65", "Al 4.94 2.65 18.82", "Rh 2.50 8.67 19.04", "Al 6.14 5.33 19.21", "Rh 2.50 2.01 19.40", "Al 7.37 8.05 19.63", "Rh 3.70 4.71 19.79", "Al 7.36 1.40 20.03", "Rh 4.92 7.40 20.20", "Al 1.26 4.06 20.41", "Rh 4.92 0.74 20.57", "Al 2.48 6.76 20.77", "Rh 6.13 3.45 20.91", "Al 2.48 0.13 21.20", "Rh 7.33 6.13 21.34", "Al 3.66 2.81 21.51", "Rh 1.26 8.85 21.78", "Al 4.91 5.53 21.97", "Rh 1.27 2.19 22.15", "Al 6.15 8.19 22.38", "Rh 2.44 4.88 22.52", "Al 6.08 1.51 22.74", "Rh 3.62 7.55 22.90", "Al 7.35 4.25 23.13", "Rh 3.65 0.94 23.26", "Al 1.20 6.94 23.40", "Rh 4.85 3.60 23.45", "Rh 6.13 6.19 24.17", "Al 1.32 0.29 24.30", "Rh 7.36 8.93 24.68", "Al 2.44 3.00 24.68", "Al 3.58 5.64 24.71", "Rh 7.24 2.39 24.72", "Al 4.97 8.32 24.74"]}, "run_times": ["search for the boundary's low forms, on the learned potential NEP89 (in LAMMPS) and the learned potential PET-MAD, 2 runs: 712 to 877 s each on 16 vCPUs (AMD EPYC).", "r²SCAN relaxation of the bulk, in our DFT code (2 atoms): 17 s on 16 vCPUs (AMD EPYC).", "r²SCAN relaxation of one form of the boundary, with single points of it and of the perfect crystal, in our DFT code, 3 runs (124 atoms): 540 to 653 s each on 16 vCPUs (AMD EPYC).", "r²SCAN relaxation of one form of the boundary, with single points of it and of the perfect crystal, in our DFT code (252 atoms): 662 s on 32 vCPUs (AMD EPYC).", "r²SCAN single points of the bicrystal and the perfect crystal, in our DFT code, 3 runs (124 to 252 atoms): 893 to 1,915 s each on 32 vCPUs (AMD EPYC, Intel Xeon).", "search for the weakest cut, on the learned potential PET-MAD (124 atoms): 111 s on 16 vCPUs (AMD EPYC).", "r²SCAN relaxation and single point of the cleaved cell, in our DFT code, 2 runs (124 atoms): 820 to 953 s each on 32 vCPUs (AMD EPYC, Intel Xeon).", "PBEsol relaxation of the bulk, in our DFT code (2 atoms): 13 s on 16 vCPUs (AMD EPYC).", "PBEsol single points of the bicrystal and the perfect crystal, in our DFT code (124 atoms): 1,171 s on 16 vCPUs (AMD EPYC).", "PBEsol single point of the cleaved cell, in our DFT code (124 atoms): 207 s on 32 vCPUs (AMD EPYC).", "RPBE relaxation of the bulk, in our DFT code (2 atoms): 14 s on 16 vCPUs (AMD EPYC).", "RPBE single points of the bicrystal and the perfect crystal, in our DFT code (124 atoms): 995 s on 16 vCPUs (AMD EPYC).", "RPBE single point of the cleaved cell, in our DFT code (124 atoms): 228 s on 32 vCPUs (AMD EPYC)."]}